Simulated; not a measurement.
{"film": "amorphous InGaZnO₄ (cooled at 270 K/ps)", "defect": "one H in an oxygen vacancy", "series": "Single H atoms in oxygen vacancies in amorphous InGaZnO₄ (cooled at 270 K/ps), from site to site", "method": "Plane-wave PAW DFT in our DFT code, at the one k-point (¼, ¼, ¼) and at the film's own fixed lattice. r²SCAN found the structures, with the middle of a smooth cutoff at 330 eV in the searches and then at 540 eV. HSE06, DD-PBE0 and HISS are single points at those structures, at 510 eV. DD-PBE0 has 1/ε∞ = 0.279 of exact exchange, by the film's calculated ε∞, and HISS is a double range-separated hybrid. An even number of electrons was relaxed without spin, and then tested for a lower magnetic state in r²SCAN, but in the hybrids only at saddles with a narrow gap. \"HSE06, relaxed\" is no single point, but has each structure converged again in HSE06. At each charge DFT relaxed starting structures about the site, and for a full shell that stayed there a learned potential proposed more. The lowest form at the site was taken, which needn't be the lowest in the cell. Where hops were searched, it then settled, step by step, into any lower minimum that it reaches with its electrons kept, either over less than 0.2 eV or, if that minimum is no hop away, by a way no higher than its lowest hop. Values are for the settled form unless they say otherwise. Only forms with the H on metal were searched, and a hydroxyl beside trapped electrons may lie lower. Further electrons count as the defect's if a metal within 4.2 Å of the H has a good share of them, so their trap may be a new bond beside it. Some starts at −1 moved metals or an O by 1 to 3 Å to make room for one, and how fast such a form arises is unknown. The learned potential followed up only the first round of those starts, and only where that gave a new or lower form. A hop moves an O or H by over 1.5 Å to another site, or changes what an H is bonded to. It keeps any trapped electrons at every minimum and saddle on its way, and in r²SCAN has a barrier back of at least 0.15 eV. Its barrier is r²SCAN's highest saddle over the start, with no zero-point energy or correction for images. Where it has several, those within 0.1 eV of that one were tested too, and some lower ones, as where its prefactor is large. Its rate adds the waiting time over any of them that lengthens the wait by a quarter or more in some method. An untested one may still be the slowest. A rate is along that one way, and counts no time in any minimum but the start. A hop's end may fall further. A single hop may be undone, so these aren't the activation energies of diffusion. Climbing-image nudged elastic bands (NEBs) ran towards the likeliest neighbouring minima. A saddle was sought at each hump, and any that converged was relaxed down both sides, until saddles, or NEBs with no hump, joined the two ends, or a few rounds had run. The lowest hops found are given, with each sort of end in turn. Rates are from harmonic transition-state theory with quantum modes and no thermal expansion, times Skodje and Truhlar's tunnelling factor for a parabolic barrier. A prefactor is one saddle's rate divided by exp(−barrier/kT), so it includes the zero-point energy, which the barrier leaves out. Every method's rate has r²SCAN's prefactor, in which any other mode within 15 cm⁻¹ of zero counts as 15. The modes are the whole cell's, at the lower cutoff. Structures and charges are r²SCAN's. In, Ga and Zn count as bonded to O within 2.65, 2.35 and 2.5 Å, and to H within 2.45, 2.2 and 2.25. A bond to O is broken or made if it passes that by 0.15 Å on both sides. Coordinates are in Å from the O, the vacant site, the H or the middle of two H.", "film's_making": "The film is modelled by 8 cubic, periodic and stoichiometric cells of 168 atoms, with no surface and no hydrogen of their own. A learned potential cooled each from a melt, at 270 K/ps from 1,900 to 700 K, at no pressure. r²SCAN relaxed the cells to zero pressure, though a cube keeps a shear stress of about 1 GPa, and aged them: it put a vacancy (neutral, and +2) or a proton at each O, or a hydride beside each metal atom, relaxed, undid that and relaxed again, and kept any form that was over 0.04 eV lower with no O–O or metal–metal bond. A wider search can still find lower ones. A sputtered or ALD film isn't made so, and its structure may differ.", "known_errors": "At 34 sites r²SCAN's search was repeated with twice the effort and another seed. Of their 50 lowest barriers, 37 stayed within 0.05 eV. The rest moved by a median of 24%, and three several-fold, mostly as the defect began in another form. At the full cutoff and with opposite finite differences, 12 hops' r²SCAN prefactors moved by 0.08 of a decade (root mean square; 20%), but the harmonic approximation itself wasn't tested. Converged again in cells eight times as large, in r²SCAN at the lower cutoff, 61 barriers moved by 0.10 eV (root mean square; 12% of their mean), and most where the defect rearranges the film widely. Nine more had saddles whose filled level lay over r²SCAN's conduction edge or within 0.3 eV of it, and at least four of those ionised. Even with their electrons kept at the defect, the nine fell by 25% on average (17% in HSE06 at those structures), and two by over 75%. At the same structures, 31 r²SCAN barriers differed in VASP by 0.05 eV (root mean square; 6%). Against the RPA at the same structures, 36 barriers of defects with H were on average 12% lower in r²SCAN, and 7 to 8% in HSE06 and DD-PBE0, while HISS's scattered by 12%. For 24 of bare vacancies, the root mean square difference was 5% in HSE06 and DD-PBE0, 10% in r²SCAN and 14% in HISS.", "lab_check": "We found no measured barrier or rate that is known to be this defect's, so these values are unchecked. Models of films' anneals and transistors' drift that were built on like calculations have missed their tests against measurements.", "cell": {"atoms": "In24 Ga24 Zn24 O96", "side_Å": 13.05, "film's_density_g/cm³": 5.75}, "site": "cell 2, site 146 (InGaZn2), an O that was chosen at random, apart from its cell's others", "charges": [{"charge": "+1", "start": {"vacant_O_site_in_the_perfect_film": {"its_metals_(and_how_many_O_each_has)": "Ga at 1.84 Å (4 O), Zn at 1.98 Å (4 O), Zn at 2.15 Å (4 O), In at 2.20 Å (5 O)", "Bader_charge_e": -1.29, "electron's_potential_energy_over_the_mean_at_O_eV": -0.36}, "hydrogen_is": "H on metal", "hydrogen": [{"nearest_O_Å": 2.735, "its_metals": "Ga at 1.57 Å (3 O)", "Bader_charge_e": -0.42}]}, "search": "36 relaxations at neighbouring places, 26 NEBs and 29 saddles", "hops": [{"hop": "from H on metal to a hydroxyl", "saddles_on_the_way": 4, "at_the_highest": "a rearrangement on the way", "H_moves_Å": [3.34], "film's_change": {"furthest_move": "In by 1.21 Å", "move_over_0.5_Å": "1 In", "bonds_broken": "1 In–O", "bonds_made": "1 In–O and 1 Zn–O"}, "saddle": {"its_unstable_mode_moves_most": "O", "hydrogen": [{"nearest_O_Å": 0.976, "next_O_Å": 2.67, "between_those_O_Å": 3.01, "nearest_O's_metals": "Zn at 2.09 Å (3 O), Zn at 2.11 Å (4 O), In at 2.29 Å (4 O)", "Bader_charge_e": 0.52}], "moving_O's_metals": "Ga at 1.81 Å (4 O), In at 2.01 Å (5 O)", "atoms_within_3.5_Å_of_the_moving_O_xyz": "O 0.00 0.00 0.00; Ga 1.21 0.93 0.98; In 0.87 -1.47 -1.06; O -2.52 1.43 0.07; O 1.16 -0.15 -2.68; O 1.40 0.01 2.58; Zn 0.44 1.61 -2.44; O 0.52 2.64 1.46; In -2.90 -0.29 1.19; O 2.96 1.07 0.34; O -1.83 0.82 2.61; O 2.80 -1.85 -0.16; O -1.20 -2.15 -2.29", "imaginary_wavenumber_cm⁻¹": 48}, "end": {"hydrogen_is": "a hydroxyl", "hydrogen": [{"nearest_O_Å": 1.017, "next_O_Å": 1.58, "between_those_O_Å": 2.55, "nearest_O's_metals": "Zn at 1.99 Å (3 O), In at 2.26 Å (4 O), In at 2.29 Å (5 O)", "Bader_charge_e": 0.63}], "trapped_electrons": {"of_the_highest_filled_level": "Ga with 3 O has 20% (and gains 0.65 e), In with 4 O has 16% (and gains 0.49 e)", "closest_of_those_metals": "Ga–In at 2.73 Å, against 3.49 in the perfect film"}}, "end_over_the_start_eV": {"r²SCAN": -0.45, "HSE06": -0.49, "DD-PBE0": -0.44, "HISS": -0.19}, "barrier_eV": {"r²SCAN": 0.96, "HSE06": 0.99, "DD-PBE0": 1.06, "HISS": 1.46}, "barrier's_range_across_methods": {"eV": 0.49, "percent_of_their_mean": 44}, "zero-point_change_eV": 0.0, "other_saddles_that_slow_it": [{"over_r²SCAN's_highest_eV": {"r²SCAN": -0.01, "HSE06": 0.01, "DD-PBE0": 0.0, "HISS": -0.02}, "imaginary_wavenumber_cm⁻¹": 85, "zero-point_change_eV": -0.01, "prefactor_THz": {"100 °C": 13.0, "250 °C": 22.0, "400 °C": 31.0}}], "rates": {"100 °C": {"prefactor_THz": 4.2, "log10_of_the_rate_per_second": {"r²SCAN": -0.5, "HSE06": -0.9, "DD-PBE0": -1.9, "HISS": -7.1}, "range_in_decades": 6.6, "H's_rate_over_D's": 0.4}, "250 °C": {"prefactor_THz": 6.8, "log10_of_the_rate_per_second": {"r²SCAN": 3.4, "HSE06": 3.2, "DD-PBE0": 2.5, "HISS": -1.3}, "range_in_decades": 4.7, "H's_rate_over_D's": 0.5}, "400 °C": {"prefactor_THz": 9.4, "log10_of_the_rate_per_second": {"r²SCAN": 5.7, "HSE06": 5.5, "DD-PBE0": 4.9, "HISS": 2.0}, "range_in_decades": 3.7, "H's_rate_over_D's": 0.6}}, "notes": ["At the saddle, a run in relaxed HSE06 failed.", "At the end, relaxing in HSE06 led to another structure, with a move of 0.5 Å, so that has no value.", "Its rates, and H's over D's (in r²SCAN), count the other saddle given too, while the barrier and the prefactor beside them are those of r²SCAN's highest alone. A height over it is from single points at both saddles, as the search left them, with spin tested only at a narrow gap."]}, {"hop": "from H on metal to a hydroxyl", "saddles_on_the_way": 1, "H_moves_Å": [2.65], "film's_change": {"furthest_move": "In by 1.09 Å", "move_over_0.5_Å": "1 In", "bonds_broken": "1 In–O", "bonds_made": "1 In–O"}, "saddle": {"its_unstable_mode_moves_most": "H", "hydrogen": [{"nearest_O_Å": 1.332, "next_O_Å": 2.78, "between_those_O_Å": 3.72, "nearest_O's_metals": "In at 2.11 Å (6 O), In at 2.13 Å (4 O), In at 2.37 Å (6 O)", "its_metals": "Ga at 1.82 Å (3 O)", "Bader_charge_e": 0.13}], "atoms_within_3.5_Å_of_the_moving_H_xyz": "H 0.00 0.00 0.00; O 0.95 0.91 -0.24; Ga -1.31 -1.10 0.62; In 1.05 0.24 -2.26; In 2.42 0.21 1.11; O -2.04 0.23 1.87; O 2.10 -1.85 0.88; O 0.88 0.33 2.80; O -1.58 -0.48 -2.74; O -2.57 1.70 -0.87; O -3.04 -1.20 -0.35; Zn 1.99 -2.62 -0.76; O 2.01 -1.52 -2.32; Ga -3.01 0.10 -1.66; O 0.60 2.14 -2.64; O -1.49 -2.74 1.49; Ga -0.88 0.52 3.32; In 1.10 3.17 -0.95", "imaginary_wavenumber_cm⁻¹": 1298}, "end": {"hydrogen_is": "a hydroxyl", "hydrogen": [{"nearest_O_Å": 0.976, "next_O_Å": 2.07, "between_those_O_Å": 3.0, "nearest_O's_metals": "In at 2.13 Å (6 O), In at 2.27 Å (4 O), In at 2.30 Å (6 O)", "Bader_charge_e": 0.59}], "trapped_electrons": {"of_the_highest_filled_level": "Ga with 3 O has 21% (and gains 0.68 e), In with 4 O has 15% (and gains 0.45 e)", "closest_of_those_metals": "Ga–In at 2.78 Å, against 3.49 in the perfect film"}}, "end_over_the_start_eV": {"r²SCAN": -0.15, "HSE06": -0.24, "DD-PBE0": -0.21, "HISS": -0.07, "HSE06, relaxed": -0.27}, "barrier_eV": {"r²SCAN": 1.06, "HSE06": 1.19, "DD-PBE0": 1.26, "HISS": 1.53, "HSE06, relaxed": 1.19}, "barrier's_range_across_methods": {"eV": 0.47, "percent_of_their_mean": 38}, "zero-point_change_eV": -0.11, "rates": {"100 °C": {"prefactor_THz": 1100.0, "log10_of_the_rate_per_second": {"r²SCAN": 0.8, "HSE06": -1.1, "DD-PBE0": -2.0, "HISS": -5.6, "HSE06, relaxed": -1.1}, "range_in_decades": 6.4, "H's_rate_over_D's": 4.4}, "250 °C": {"prefactor_THz": 260.0, "log10_of_the_rate_per_second": {"r²SCAN": 4.2, "HSE06": 2.9, "DD-PBE0": 2.2, "HISS": -0.3, "HSE06, relaxed": 2.9}, "range_in_decades": 4.5, "H's_rate_over_D's": 2.3}, "400 °C": {"prefactor_THz": 150.0, "log10_of_the_rate_per_second": {"r²SCAN": 6.3, "HSE06": 5.2, "DD-PBE0": 4.7, "HISS": 2.7, "HSE06, relaxed": 5.2}, "range_in_decades": 3.5, "H's_rate_over_D's": 1.9}}}, {"hop": "H moves among the metals", "saddles_on_the_way": 1, "H_moves_Å": [3.66], "film's_change": {"furthest_move": "Ga by 1.28 Å", "move_over_0.5_Å": "1 Ga and 1 O", "bonds_made": "1 Ga–O"}, "saddle": {"its_unstable_mode_moves_most": "H", "hydrogen": [{"nearest_O_Å": 2.209, "its_metals": "In at 1.74 Å (4 O), Zn at 2.21 Å (3 O)", "Bader_charge_e": -0.36}], "atoms_within_3.5_Å_of_the_moving_H_xyz": "H 0.00 0.00 0.00; In 1.32 1.05 0.43; O -2.18 0.07 -0.36; Zn -1.51 -1.62 -0.08; O 2.61 -0.58 0.59; Zn -1.78 1.19 -1.84; O -0.34 -2.50 -1.37; O 1.81 -0.92 -2.39; O -0.61 0.14 -3.09; O 1.26 1.88 2.36; O 1.11 3.08 -0.09; Ga 0.16 -1.61 -2.89; Ga -3.08 0.88 0.99", "imaginary_wavenumber_cm⁻¹": 190}, "end": {"hydrogen_is": "H on metal", "hydrogen": [{"nearest_O_Å": 2.454, "its_metals": "In at 1.75 Å (4 O), Zn at 1.92 Å (4 O)", "Bader_charge_e": -0.39}]}, "end_over_the_start_eV": {"r²SCAN": 1.17, "HSE06": 1.13, "DD-PBE0": 1.11, "HISS": 1.11, "HSE06, relaxed": 1.15}, "barrier_eV": {"r²SCAN": 1.69, "HSE06": 1.63, "DD-PBE0": 1.6, "HISS": 1.57, "HSE06, relaxed": 1.65}, "barrier's_range_across_methods": {"eV": 0.12, "percent_of_their_mean": 7}, "zero-point_change_eV": -0.01, "rates": {"100 °C": {"prefactor_THz": 7.7, "log10_of_the_rate_per_second": {"r²SCAN": -10.0, "HSE06": -9.2, "DD-PBE0": -8.8, "HISS": -8.4, "HSE06, relaxed": -9.4}, "range_in_decades": 1.6, "H's_rate_over_D's": 1.4}, "250 °C": {"prefactor_THz": 7.9, "log10_of_the_rate_per_second": {"r²SCAN": -3.4, "HSE06": -2.8, "DD-PBE0": -2.6, "HISS": -2.3, "HSE06, relaxed": -3.0}, "range_in_decades": 1.1, "H's_rate_over_D's": 1.3}, "400 °C": {"prefactor_THz": 7.9, "log10_of_the_rate_per_second": {"r²SCAN": 0.2, "HSE06": 0.7, "DD-PBE0": 0.9, "HISS": 1.1, "HSE06, relaxed": 0.5}, "range_in_decades": 0.9, "H's_rate_over_D's": 1.3}}}]}], "note_on_the_runs": "A run of rough relaxations has up to four, with the time of all and the steps of the longest.", "run_times": ["rough r²SCAN relaxations of a search, in our DFT code, 9 runs (168 atoms): 358 to 591 s each on 8 vCPUs (AMD EPYC).", "rough r²SCAN bands, with their saddles and descents, in our DFT code, 26 runs (168 atoms): 108 to 2,525 s each on 8 vCPUs (AMD EPYC).", "r²SCAN saddle search and single point, in our DFT code, 3 runs (168 atoms): 274 to 283 s each on 8 vCPUs (AMD EPYC).", "single points in HSE06, DD-PBE0, HISS, with the search for lower states, in our DFT code, 6 runs (168 atoms): 40 to 51 s each on one H200.", "r²SCAN relaxation and single point, in our DFT code, 3 runs (168 atoms): 183 to 218 s each on 8 vCPUs (AMD EPYC).", "HSE06 relaxation and single point, in our DFT code, 3 runs (168 atoms): 21 to 55 s each on one H200.", "the whole cell's rough r²SCAN force constants, by finite differences, in our DFT code, 4 runs (168 atoms): 159 to 200 s each on one H200.", "HSE06 saddle search and single point, in our DFT code, 2 runs (168 atoms): 31 to 68 s each on one H200.", "the whole cell's rough r²SCAN force constants, by finite differences, in our DFT code, 2 runs (168 atoms): 195 to 221 s each on one H100.", "single points in r²SCAN, HSE06, DD-PBE0, HISS, with the search for lower states, in our DFT code, 4 runs (168 atoms): 46 to 103 s each on one H100."]}